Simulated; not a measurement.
{"material": "P-3m1 HfTe₂(0001) on R-3m RbLaO₂(10-11)", "family": "metals on semiconductors and insulators", "design": {"substrate": "RbLaO2", "film": "HfTe2", "fit": 1}, "method": "One abrupt interface between two stoichiometric slabs in vacuum, at 0 K, with the film strained to the substrate. Indices are on the axes of each space group's standard setting. Each crystal was relaxed beforehand in r²SCAN+rVV10 in VASP. The learned potential PET-MAD ranked its faces and endings, and with D3 chose the arrangement, and but for magnetic metals and some other magnets set the film's thinning and inner displacements and each slab's far face, which DFT holds as they are. r²SCAN+rVV10 in our DFT code (PAW, 480 eV, dipole correction) relaxed up to 6 Å on each side of the interface, and the same atoms of each slab alone, for up to three pairs of endings. The values are those of the pair with the highest work of separation less the cost of its two cuts, which is the potential's less what the bare slabs gain in DFT. Band edges are those of the unstrained bulk crystals in HSE06, plus any spin–orbit shift from r²SCAN in VASP, lined up by the atoms' potentials in each slab's middle, and followed to the interface along any field there.", "check_against_measurements": {"summary": "The barriers were compared with published measurements on 249 pairs, whatever face was measured and with a pair's two barriers related by its measured gap, and were 0.45 eV off for electrons and 0.53 for holes (root mean square), with the largest misses on wide gaps. Their differences between two substrates under one metal beat predicting none, though for electrons only narrowly without the gaps of over 5 eV, but those between two metals on one substrate didn't: they were 0.44 eV off against 0.38, though 70% of those measured at 0.2 eV or more had the right sign. The works were compared with those of 62 pairs, mostly from liquid drops on ceramics or glass and then raised by 28% (the median by which the solid metals' calculated surface energies exceed their liquids' measured surface tensions), and were 0.76 J/m² too high on average, most of all on nitrides, SiC and diamond, and their differences were worse than predicting none (1.04 against 0.54 J/m²). The dipole is unchecked. Where two metals' barriers were calculated to differ by 0.65 eV or more, the measured difference was typically a third of that, so a ranking of metals is the calculation's, and may not hold in real contacts. The 25 electron barriers that were calculated at 0.6 eV or less, with 1.5 eV or more for holes, were 0.5 eV too low on average. About a fifth of the library was added after this comparison: most of its magnets, ordered alloys and semimetals, every crystal of over 24 atoms, and those with Pr, Nd or a noble gas. Eleven electron barriers with those metals, seven of them Cr's, were then 0.77 eV off, or 0.43 without Cr on BN, which was 2.2 eV too low. Three more were stopped unfinished.", "properties": {"electron barrier": {"bar": "missed, with an error in a change of substrate of 0.63 eV, against a bar of 0.40 and 1.31 for predicting no change", "least_change_taken_as_resolved": "0.65 eV"}, "hole barrier": {"bar": "missed, with an error in a change of substrate of 0.80 eV, against a bar of 0.40 and 1.71 for predicting no change", "least_change_taken_as_resolved": "0.8 eV"}}, "failed": {"a barrier's change between two metals on one substrate": "an error of 0.44 eV, against a bar of 0.40 and 0.38 for predicting no change", "work of separation": "an error in a change of 1.04 J/m², against a bar of 0.45 and 0.54 for predicting no change"}}, "known_limit": "Against measurements of liquid metals on crystals with a gap, this method's works of separation did worse than predicting no change. They are those of ideal, clean faces, and can be many times the measured ones, above all on diamond, SiC and nitrides. Our DFT code often warns that a k-mesh, which is shifted off Γ, lacks the crystal's symmetry. For 107 bulk crystals with that warning, the HSE06 gaps were within 0.1 eV of VASP's. Its effect on the slabs is untested.", "warnings": ["Nothing tests how far the two crystals would react in time, or whether this interface could be grown. Other faces, endings or oxygen contents can give very different values."], "caution": "Some of these results are doubtful; see the notes after them.", "substrate": {"formula": "RbLaO2", "space_group": "R-3m", "lattice_lengths_A": [3.722, 3.722, 19.47], "face": "(10-11)", "cells_in_the_ending": 2, "outer_planes_before_relaxing": "Rb, O₂ at 0.7 Å, La₂ at 1.6 Å, O₂ at 2.5 Å", "on_the_relaxed_bare_face": "each element's outermost atom lies at a depth of 0.0 Å for Rb, 0.9 Å for O and 1.7 Å for La", "hse06_gap_eV": 4.75, "r2scan_rvv10_gap_without_spin_orbit_coupling_eV": 3.78, "spin_orbit_coupling_included": true, "bare_ionisation_energy_eV": 4.16, "bare_electron_affinity_eV": -0.58}, "film": {"formula": "HfTe2", "space_group": "P-3m1", "lattice_lengths_A": [3.964, 3.964, 6.768], "face": "(0001)", "cells_in_the_ending": 1, "outer_planes_before_relaxing": "Te, Hf at 1.7 Å", "on_the_relaxed_bare_face": "each element's outermost atom lies at a depth of 0.0 Å for Te and 1.7 Å for Hf", "note": "The lattice lengths are the unstrained crystal's, and the bare levels the strained film's.", "bare_work_function_eV": 4.86}, "fit": "7 cells of HfTe₂(0001) on 4 of RbLaO₂(10-11), with [1-100] along [01-1-1], in 98.0 Å² and 138 atoms; the film is strained by +4.4% and −1.5% in the plane and −1.0% along its normal", "values": {"electron_barrier_eV": 3.86, "hole_barrier_eV": 0.89, "work_of_separation_J_per_m2": 0.25, "shortest_distance_across_A": 3.35, "interface_dipole_eV": 1.59}, "standard_errors": {}, "definitions": {"electron_barrier_eV": "The substrate's conduction edge less the Fermi level.", "hole_barrier_eV": "The Fermi level less the substrate's valence edge.", "work_of_separation_J_per_m2": "The energy to part the interface into two relaxed slabs, with the film still strained.", "shortest_distance_across_A": "The shortest distance between an atom of the substrate and one of the film.", "interface_dipole_eV": "How far joining raises the film's levels against the substrate's, from where a common vacuum level puts them."}, "search": ["the learned potential PET-MAD, with D3's dispersion, relaxed 32 placings, and has a work of separation of 0.55 J/m² for this one", "RbLaO₂(10-11) is made neutral by a partly filled outer plane, and ends, before relaxing and in 2 cells of its face, in Rb, O₂ at 0.7 Å, La₂ at 1.6 Å, O₂ at 2.5 Å", "HfTe₂ ends, before relaxing and in one cell of its face, in Te, Hf at 1.7 Å"], "other_endings": [], "bonding": "shortest distance across 3.35 Å (Te–Rb, the film's atom first); contacts within 1.17 times their covalent radii and 0.7 Å of both atoms' shortest: Te–Rb 6.1 per nm² at 3.35–3.78 Å", "structure": {"cell_A": [[-1.861, 6.579, 0.0], [-13.028, -6.579, 0.0], [0.0, 0.0, 44.8]], "symbols": "Rb O O La La O O Rb Rb O O La La O O Rb Rb O O La La O O Rb Rb O O La La O O Rb Rb O O La La O O Rb Rb O O La La O O Rb Rb O O La La O O Rb Rb O O La La O O Rb Rb O O La La O O Rb Rb O O La La O O Rb Rb O O La La O O Rb Rb O O La La O O Rb Te Hf Te Te Hf Te Te Hf Te Te Hf Te Te Hf Te Te Hf Te Te Hf Te Te Hf Te Te Hf Te Te Hf Te Te Hf Te Te Hf Te Te Hf Te Te Hf Te", "substrate_atoms": 96, "positions_from_the_learned_potential_A": [[-5.64, 3.79, 6.56], [-1.95, -0.95, 7.59], [-5.51, -0.88, 7.54], [-7.46, 0.17, 8.25], [-3.71, 0.39, 8.29], [-5.62, 1.79, 9.06], [-1.81, 1.7, 9.14], [-3.69, 3.88, 9.75], [-5.63, -2.72, 9.7], [-1.84, 6.12, 10.5], [-3.73, -0.39, 10.52], [-5.59, 0.95, 11.36], [-1.86, 0.93, 11.38], [-3.72, 2.27, 12.24], [-7.44, 2.27, 12.24], [-1.86, 4.47, 12.97], [-5.58, 4.47, 12.97], [-5.58, 0.1, 13.69], [-1.86, 0.1, 13.69], [-3.72, 1.45, 14.56], [-7.44, 1.45, 14.56], [-1.86, 2.8, 15.42], [-5.58, 2.8, 15.42], [-5.58, -1.58, 16.15], [-3.72, 5.0, 16.15], [-3.72, 0.62, 16.87], [-7.44, 0.62, 16.87], [-1.86, 1.97, 17.74], [-5.58, 1.97, 17.74], [-7.44, 3.32, 18.6], [-3.72, 3.32, 18.6], [-3.72, -1.05, 19.33], [-1.86, 5.53, 19.33], [-1.86, 1.09, 19.96], [-5.58, 1.1, 19.96], [-7.45, 2.46, 20.93], [-3.72, 2.43, 20.95], [-5.58, 3.72, 21.76], [-1.87, 3.77, 21.75], [-1.79, -0.54, 22.5], [-5.63, -0.55, 22.48], [-7.47, 1.65, 23.11], [-3.7, 1.55, 23.15], [-5.61, 2.92, 24.06], [-1.85, 3.11, 24.1], [-3.77, 4.22, 24.52], [-5.49, -2.29, 24.54], [-3.61, -0.37, 25.42], [-11.22, -2.79, 6.56], [-9.39, -0.95, 7.59], [-12.95, -0.88, 7.54], [-13.04, -6.41, 8.25], [-11.15, 0.39, 8.29], [-11.21, -4.79, 9.06], [-9.26, 1.7, 9.14], [-9.28, -2.7, 9.75], [-13.07, -2.72, 9.7], [-7.43, -0.46, 10.5], [-11.18, -0.39, 10.52], [-11.18, -5.63, 11.36], [-9.3, 0.93, 11.38], [-9.31, -4.31, 12.24], [-13.03, -4.31, 12.24], [-7.44, -2.11, 12.97], [-11.17, -2.11, 12.97], [-13.03, 0.1, 13.69], [-9.31, 0.1, 13.69], [-11.17, 1.45, 14.56], [-13.03, -5.13, 14.56], [-9.31, 2.8, 15.42], [-11.17, -3.78, 15.42], [-13.03, -1.58, 16.15], [-9.31, -1.58, 16.15], [-11.17, 0.62, 16.87], [-13.03, -5.96, 16.87], [-9.31, 1.97, 17.74], [-11.17, -4.61, 17.74], [-13.03, -3.25, 18.6], [-9.31, -3.25, 18.6], [-11.17, -1.05, 19.33], [-7.44, -1.05, 19.33], [-9.31, 1.11, 19.96], [-11.16, -5.48, 19.96], [-13.04, -4.12, 20.93], [-9.3, -4.14, 20.94], [-11.16, -2.83, 21.73], [-7.46, -2.78, 21.77], [-9.25, -0.5, 22.58], [-13.09, -0.56, 22.42], [-13.04, -4.95, 23.09], [-11.15, 1.59, 23.16], [-11.17, -3.61, 24.03], [-7.44, -3.42, 24.09], [-9.39, -2.32, 24.57], [-12.98, -2.3, 24.5], [-11.46, -0.27, 25.43], [-12.17, 0.03, 38.24], [-12.59, -5.93, 36.51], [-13.8, -1.57, 34.79], [-12.1, -0.02, 31.47], [-12.47, -6.01, 29.73], [-13.72, -1.63, 28.0], [-8.19, 0.97, 38.24], [-10.46, 1.59, 36.51], [-9.81, -0.63, 34.79], [-8.09, 0.91, 31.52], [-10.34, 1.53, 29.8], [-9.61, -0.7, 28.15], [-9.25, -2.79, 38.24], [-11.52, -2.17, 36.51], [-10.87, -4.39, 34.79], [-9.18, -2.86, 31.5], [-11.45, -2.22, 29.76], [-10.76, -4.42, 27.99], [-4.2, 1.91, 38.24], [-6.47, 2.53, 36.51], [-5.82, 0.31, 34.79], [-4.08, 1.85, 31.47], [-6.39, 2.46, 29.81], [-5.79, 0.26, 28.06], [-5.26, -1.85, 38.24], [-7.54, -1.23, 36.51], [-6.88, -3.45, 34.79], [-5.12, -1.9, 31.52], [-7.39, -1.34, 29.86], [-8.65, 3.08, 28.03], [-13.24, -3.73, 38.24], [-2.48, 3.47, 36.51], [-1.83, 1.25, 34.79], [-13.14, -3.8, 31.45], [-2.39, 3.42, 29.76], [-1.73, 1.21, 27.99], [-3.13, 5.67, 38.24], [-3.55, -0.29, 36.51], [-4.76, 4.07, 34.79], [-3.04, 5.63, 31.45], [-3.46, -0.36, 29.74], [-4.68, 3.97, 28.04]], "relaxed_positions_A": [[-5.64, 3.79, 6.56], [-1.95, -0.95, 7.59], [-5.51, -0.88, 7.54], [-7.46, 0.17, 8.25], [-3.71, 0.39, 8.29], [-5.62, 1.79, 9.06], [-1.81, 1.7, 9.14], [-3.69, 3.88, 9.75], [-5.63, -2.72, 9.7], [-1.84, 6.12, 10.5], [-3.73, -0.39, 10.52], [-5.59, 0.95, 11.36], [-1.86, 0.93, 11.38], [-3.72, 2.27, 12.24], [-7.44, 2.27, 12.24], [-1.86, 4.47, 12.97], [-5.58, 4.47, 12.97], [-5.58, 0.1, 13.69], [-1.86, 0.1, 13.69], [-3.72, 1.45, 14.56], [-7.44, 1.45, 14.56], [-1.86, 2.8, 15.42], [-5.58, 2.8, 15.42], [-5.58, -1.58, 16.15], [-3.72, 5.0, 16.15], [-3.72, 0.62, 16.87], [-7.44, 0.62, 16.87], [-1.86, 1.97, 17.74], [-5.58, 1.97, 17.74], [-7.44, 3.32, 18.6], [-3.72, 3.32, 18.6], [-3.72, -1.05, 19.33], [-1.86, 5.53, 19.33], [-1.86, 1.12, 20.03], [-5.59, 1.13, 20.04], [-7.46, 2.48, 20.91], [-3.72, 2.44, 20.92], [-5.58, 3.77, 21.81], [-1.88, 3.82, 21.82], [-1.8, -0.53, 22.52], [-5.64, -0.53, 22.5], [-7.51, 1.69, 23.16], [-3.7, 1.58, 23.22], [-5.62, 2.95, 24.03], [-1.87, 3.13, 24.06], [-3.81, 4.24, 24.67], [-5.5, -2.26, 24.66], [-3.64, -0.32, 25.39], [-11.22, -2.79, 6.56], [-9.39, -0.95, 7.59], [-12.95, -0.88, 7.54], [-13.04, -6.41, 8.25], [-11.15, 0.39, 8.29], [-11.21, -4.79, 9.06], [-9.26, 1.7, 9.14], [-9.28, -2.7, 9.75], [-13.07, -2.72, 9.7], [-7.43, -0.46, 10.5], [-11.18, -0.39, 10.52], [-11.18, -5.63, 11.36], [-9.3, 0.93, 11.38], [-9.31, -4.31, 12.24], [-13.03, -4.31, 12.24], [-7.44, -2.11, 12.97], [-11.17, -2.11, 12.97], [-13.03, 0.1, 13.69], [-9.31, 0.1, 13.69], [-11.17, 1.45, 14.56], [-13.03, -5.13, 14.56], [-9.31, 2.8, 15.42], [-11.17, -3.78, 15.42], [-13.03, -1.58, 16.15], [-9.31, -1.58, 16.15], [-11.17, 0.62, 16.87], [-13.03, -5.96, 16.87], [-9.31, 1.97, 17.74], [-11.17, -4.61, 17.74], [-13.03, -3.25, 18.6], [-9.31, -3.25, 18.6], [-11.17, -1.05, 19.33], [-7.44, -1.05, 19.33], [-9.31, 1.14, 20.04], [-11.17, -5.45, 20.04], [-13.04, -4.11, 20.91], [-9.31, -4.11, 20.93], [-11.17, -2.79, 21.8], [-7.47, -2.73, 21.82], [-9.26, -0.48, 22.57], [-13.1, -0.54, 22.45], [-13.06, -4.92, 23.16], [-11.15, 1.63, 23.24], [-11.19, -3.59, 24.03], [-7.45, -3.38, 24.08], [-9.43, -2.28, 24.7], [-12.99, -2.28, 24.65], [-11.4, -0.25, 25.39], [-12.14, 0.02, 38.26], [-12.56, -5.94, 36.53], [-13.77, -1.58, 34.81], [-12.06, -0.02, 31.52], [-12.44, -6.01, 29.77], [-13.68, -1.64, 28.04], [-8.15, 0.96, 38.26], [-10.43, 1.58, 36.53], [-9.78, -0.64, 34.81], [-8.06, 0.92, 31.58], [-10.31, 1.52, 29.83], [-9.58, -0.71, 28.17], [-9.22, -2.8, 38.26], [-11.49, -2.18, 36.53], [-10.84, -4.4, 34.81], [-9.16, -2.87, 31.55], [-11.42, -2.22, 29.79], [-10.73, -4.42, 28.05], [-4.17, 1.9, 38.26], [-6.44, 2.52, 36.53], [-5.79, 0.3, 34.81], [-4.04, 1.85, 31.52], [-6.35, 2.47, 29.85], [-5.75, 0.25, 28.13], [-5.23, -1.86, 38.26], [-7.51, -1.24, 36.53], [-6.85, -3.46, 34.81], [-5.1, -1.9, 31.57], [-7.39, -1.33, 29.91], [-8.61, 3.08, 28.09], [-13.21, -3.74, 38.26], [-2.45, 3.46, 36.53], [-1.8, 1.24, 34.81], [-13.11, -3.8, 31.5], [-2.36, 3.43, 29.79], [-1.7, 1.21, 28.05], [-3.1, 5.66, 38.26], [-3.52, -0.3, 36.53], [-4.73, 4.06, 34.81], [-3.0, 5.63, 31.5], [-3.42, -0.36, 29.8], [-4.64, 3.99, 28.09]], "largest_force_eV_per_A": 0.026}, "notes_on_the_results": {"warnings": ["RbLaO₂'s bare levels, and so the dipole, are those of its partly filled plane, and may be far from a real surface's. So may the line-up, where the crystals hardly bond.", "HfTe₂ has few states at its Fermi level, which its faces, strain or doping can therefore move, and it's calculated without spin–orbit coupling."]}, "run_times": ["structure search with the learned potential PET-MAD and D3 (138 atoms): 219 s on 16 vCPUs (AMD EPYC).", "r²SCAN+rVV10 potentials and edges of a bulk crystal in our DFT code (4 atoms): 8 s on 16 vCPUs (AMD EPYC).", "HSE06 band edges of a bulk crystal in our DFT code (4 atoms): 8 s on 16 vCPUs (AMD EPYC).", "r²SCAN+rVV10 relaxation of a slab in our DFT code, 3 runs (42 to 138 atoms): 30 to 1,381 s each on 16 vCPUs (AMD EPYC).", "r²SCAN+rVV10 single point of a slab in our DFT code, 2 runs (96 to 138 atoms): 201 to 996 s each on 60 vCPUs (AMD EPYC).", "r²SCAN+rVV10 single point of a slab in our DFT code (42 atoms): 122 s on 16 vCPUs (AMD EPYC)."]}